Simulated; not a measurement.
{"step": "CH3CH2CHC* → CH3CHCHC* + H*", "face": "θ-CuAl₂(001)", "method": "r²SCAN+rVV10 single points in two plane-wave PAW programs, our DFT code and VASP 6.6.1 (at 600 eV, mostly on its GW or hard potentials, with real-space projectors and from a rough start in RPBE), on a saddle and the minima on its two sides, as rev-vdW-DF2 made them from a learned potential's path. They share the slab of 88 atoms, the k-mesh and the smearing. Both values are without spin, so that they can be compared. rev-vdW-DF2 found no moment at the saddle, though r²SCAN may have a lower, magnetic state. The minima needn't be the lowest states of the reactants and products, and a star marks what is adsorbed. This tests the programs, and says nothing of the functional's own error.", "bonded": {"before": "C to 3 Al; C to 1 Al", "top": "C to 3 Al; H to 1 Al", "after": "C to 3 Al; H to 1 Al"}, "top_above_the_minimum_before_it_eV": {"our DFT code": 0.975, "VASP": 0.974, "difference": "0.001 eV, 0.1% of their mean size"}, "top_above_the_minimum_after_it_eV": {"our DFT code": 0.447, "VASP": 0.437, "difference": "0.010 eV, 2.3% of their mean size"}, "run_times": ["r²SCAN+rVV10 single point on a slab in our DFT code, with a search for lower electronic states, 3 runs (98 atoms): 203 to 213 s each on 16 vCPUs (AMD EPYC)."]}